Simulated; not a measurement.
{"reaction": "Al(CH3CH(CH3)O)(CH3)2 + cyclo[NHSiH2NHSiH2] → Al(NHSiH2NHSiH2OCH(CH3)2)(CH3)2", "site": "cyclo[NHSiH2NHSiH2] stands for a silazane ring of two Si. The surface is silicon nitride.", "what": "Exchange, which opens the ring. It breaks Al–O and Si–N, and makes Al–N and Si–O.", "abbreviations": {"CH3CH(CH3)O": "isopropoxide"}, "about": "In area-selective deposition, unwanted growth often starts at a few sites or flaws of the surface that should stay bare. This is one first reaction at such a site, of a precursor, a fragment of one, an inhibitor, a co-reactant or a by-product. The second reactant is a small molecule that stands for one site of a surface, and its other groups only cap the bonds that would go on into the solid. It's free in the gas, so it lacks the solid's stiffness, crowding and neighbouring sites, and a cap that bends round and binds can set a value or a trend. Each molecule is taken as a monomer, though some dimerise, as many of Al's do. The entropies and rates are those of two free molecules, so they don't give a chance of sticking to a surface. The reaction was listed by rule, so the same pair may react faster in another way, and its molecules may never have been made. A complex may be held by a cap, and needn't be the lowest. Formulas show which atoms were joined at the start, and no multiple bonds.", "method": {"program": "PySCF 2.15.1, in Gaussian basis sets with density fitting. Elements beyond Kr have scalar-relativistic core potentials, and lighter ones no relativity.", "search": "The learned potential OrbMol-v2 searched each molecule's shapes, conformers and spins. It sought the path from random guesses with the bonds half made, and by drawing the free molecules together, and followed each saddle down on both sides. Isomers of one complex are taken to interconvert freely.", "structures": "The lowest few forms of each molecule and the lowest path's saddles were relaxed in ωB97X-D3(BJ), in def2-TZVP with def2-SVP on C and H. So were that path's intermediates, and the reactants' complex and the deepest one where the potential binds them by over 34 kJ/mol, in one whole spin. That functional also gave the harmonic vibrations (by finite differences), the dipoles, the Mayer bond orders and the Hirshfeld charges, whose free atoms are spherical, spin-restricted Hartree–Fock ones.", "energies": "Single points on those structures in def2-TZVPD, with no counterpoise correction. ωB97M-V is the main method, and each molecule has the spin that is lowest in it. Open shells are unrestricted, and so is a singlet saddle, pair's complex or molecule with a partly filled d shell, where ωB97X-D3(BJ) finds that lower. Those states were tested for stability only in that functional, from which the others start. The d⁰ molecules of Cr, Ru and Os were tested too, unless a doubt says otherwise, but are taken as open shells only where all four functionals prefer that by 8 kJ/mol or more, since exact exchange favours it. Other singlet molecules are restricted and untested. r²SCAN has no exact exchange, and usually puts barriers too low. Spin–orbit coupling is left out, but for the levels of free O, OH and halogen atoms, which are from separate first-order PBE0 runs in our DFT code.", "thermal_terms": "Ideal gases at 1 bar, of rigid rotors with unscaled harmonic vibrations, each in one conformer. The entropy of modes under about 100 cm⁻¹ is damped by Grimme's formula. All the methods share these terms.", "rates": "Transition-state theory from the free reactants over each saddle, with Eckart's tunnelling. That is in series with their meeting, as hard spheres 5 Å across, and with the products' parting, by detailed balance with such a meeting (or for a single product, with its falling apart at kT/h). They're forward rates, in the limit of high pressure, with any complex in a steady state. An error of 10 kJ/mol changes one eightfold at 300 °C. The shared entropies' error can be tenfold too, and isn't in the spread."}, "known_errors": ["Against measurements on small molecules, ωB97M-V missed three of our five marks. Its reaction enthalpies are off by 7 kJ/mol on average (8%) in 27 cases with no transition metal, which passed, and by 20 (24%) in 14 with one, which missed. Its 16 rates of abstraction are off threefold on average, which passed. Its 12 other rates are off twentyfold, and their changes between like cases by 106%, which missed. The worst are its only two of transition metals: Ti(NMe2)4 with NH3 is ten million times too slow, for no known reason, and Fe(CO)4 with H2, which changes spin, 20,000 times too fast. Its 20 activation energies are off by 7 kJ/mol (42%), which missed. In that order CCSD(T), which lacks that Ti case, is off by 6%, 16%, elevenfold, eightfold and 21%. Four more cases have no calculated rate. Nearly all the rates are of silanes and germanes, and none is of Mo, W, Ru, Rh or Ir, nor of an exchange between centres, a silylation, an addition to an oxo or a transfer of O.", "In 47 random cases with a rate, most of them small, a separate search from other random starts gave one over ten times higher in 1 (2%), by 300,000 times, and over ten times lower in 2.", "DFT refines only the potential's lowest saddle for a stage, unless that fails. ", "No site's model was checked against a measurement on a surface. So a small difference between two sites may be chance."], "molecules": {"Al(CH3CH(CH3)O)(CH3)2": {"spin": "singlet", "reacting_bonds": ["Al–O 1.70 Å, order 1.14"], "charges_e": ["Al +0.61"], "dipole_D": 0.99, "symmetry_number": 1}, "cyclo[NHSiH2NHSiH2]": {"spin": "singlet", "reacting_bonds": ["Si–N 1.73 Å, order 1.05"], "charges_e": ["Si +0.42"], "dipole_D": 0.0, "symmetry_number": 4}, "Al(NHSiH2NHSiH2OCH(CH3)2)(CH3)2": {"spin": "singlet", "reacting_bonds": ["Al–N 1.84 Å, order 0.91", "Si–O 1.71 Å, order 0.84"], "charges_e": ["Al +0.47", "Si +0.43"], "dipole_D": 3.86, "symmetry_number": 1}}, "the_parted_bond_in_the_product": "Al–O 1.95 Å, order 0.44", "reaction_enthalpy_at_298_K_kJ_mol": {"ωB97M-V": -172.7, "PW6B95-D3(BJ)": -167.4, "PBE0-D3(BJ)": -170.5, "r²SCAN-D4": -173.2, "range": "5.8 kJ/mol, 3% of their mean size", "signs": "agree"}, "of_which_zero_point_kJ_mol": 10.6, "reaction_entropy_at_298_K_J_mol_K": -202.4, "ωB97M-V_reaction_free_energy_at_1_bar_kJ_mol": {"100 °C": -97.3, "200 °C": -77.6, "300 °C": -58.1, "400 °C": -38.9}, "paths": [{"whole_spin": "singlet", "tries": 80, "path": "The lowest found. A lower one may exist.", "stages": [{"no_barrier": "On the potential the free reactants can fall together into the product with no barrier. ωB97X-D3(BJ) single points at 24 places on that approach, from +3 to -198 kJ/mol over those molecules in their lowest spins, show none over 4 kJ/mol, though one between two of them wouldn't show, and that functional and basis tend to bind more than ωB97M-V does."}], "lowest_complexes_found": [{"what": "the reactants' complex", "enthalpy_over_the_free_reactants_at_298_K_kJ_mol": {"ωB97M-V": -93.7, "PW6B95-D3(BJ)": -94.1, "PBE0-D3(BJ)": -94.4, "r²SCAN-D4": -93.6, "range": "0.8 kJ/mol, 1% of their mean size", "signs": "agree"}, "entropy_at_298_K_J_mol_K": -197.1, "parting": ["Al–O 1.75 Å, order 0.94", "Si–N 1.80 Å, order 0.90"], "forming": ["Al–N 2.02 Å, order 0.51", "Si–O 3.01 Å, order 0.04"], "charge_on_the_first_reactants_atoms_e": -0.25}]}], "rates": {"no_saddle": "The methods enter only by the reaction's free energy, so their agreement says nothing of the rate's error.", "°C": [100, 200, 300, 400], "log10_rate_constant_cm3_per_molecule_and_s": {"hard spheres": [-9.5, -9.5, -9.4, -9.4]}, "ωB97M-V_log10_chance_per_collision": [0.0, 0.0, 0.0, 0.0], "ωB97M-V_limited_at_300_°C_by": "the reactants' meeting, so this is only a ceiling, and the need to line up can make the real rate far lower"}, "doubts": ["Some of these results are doubtful; see the notes after them."], "notes_on_the_results": {"doubts": ["In the product the new group has bent back and binds the metal again (Al–O 1.95 Å, order 0.44), which lowers its enthalpy and entropy. A surface may not allow that, unless it's by a neighbouring group of the site itself.", "cyclo[NHSiH2NHSiH2] has an imaginary mode, of 164i cm⁻¹, which is counted as real. A lower structure may lie near.", "In the product the parted bond is only 0.25 Å longer than it was, so some of it remains, as a bridge or as in a σ complex."]}, "run_times": ["search over shapes, conformers and spins, with the learned potential OrbMol-v2, 2 runs (10 to 20 atoms): 28 to 70 s each on 4 vCPUs (AMD EPYC).", "ωB97X-D3(BJ) relaxations and vibrations, and single points in four functionals, in PySCF, 2 runs (10 to 20 atoms): 187 to 726 s each on 8 vCPUs (AMD EPYC).", "search over shapes, conformers and spins, with the learned potential OrbMol-v2 (30 atoms): 223 s on 16 vCPUs (AMD EPYC).", "ωB97X-D3(BJ) relaxations and vibrations, and single points in four functionals, in PySCF (30 atoms): 3,264 s on 16 vCPUs (AMD EPYC).", "search for a reaction's path, with the learned potential OrbMol-v2 (30 atoms): 948 s on 16 vCPUs (Intel Xeon).", "ωB97X-D3(BJ) single points along a path, in PySCF (30 atoms): 1,072 s on 16 vCPUs (AMD EPYC).", "ωB97X-D3(BJ) relaxation of a complex, its vibrations, and single points in four functionals, in PySCF (30 atoms): 2,702 s on 16 vCPUs (AMD EPYC)."]}